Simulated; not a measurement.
{"series": "Core-level shifts of In in silicon", "what_changes": "its site, its partner and the charge", "about": "These values are gathered from the members' own records, and the series may have further members that aren't given here. A pair of members is compared in the methods that have both. The methods disagree on it if two put it in opposite orders, each by more than any stated margin, and it's otherwise too close to tell if one is within that margin. Signs are counted likewise. A percentage is null where the mean size is within the margin. Agreement between methods doesn't show that they're right.", "quantities": [{"quantity": "its In 3d shift, against the line of In_Si(-1) in the same crystal, in eV", "methods_and_checks": ["Each is a ΔSCF shift in VASP, with a whole core hole, on r²SCAN's structure in a cell of 216 sites, and is positive for a higher binding energy. A small v is a vacancy. This method missed its lab check: r²SCAN's shifts of hosts' atoms were a mean 56% off those measured for the same bonds at surfaces, at interfaces and in films, mostly too large at charged defects and too small at neutral ones, and its shifts of guests were 89% off. That of Si–H in silicon had the wrong sign, and no metal's line was checked. With one k-point, atoms that should be alike beside a deep defect in silicon can differ in their places and shifts, and the most shifted of them is the one given. "], "members": [{"member": "As_Si–In_Si(0)", "note": "The In has 3 Si at 2.51 Å and 1 As at 2.62 Å.", "r²SCAN": 0.66, "HSE06": 0.67, "PBEsol": 0.6}, {"member": "Au_Si–In_Si(-2)", "note": "The In has 3 Si at 2.53 to 2.54 Å and 1 Au at 2.71 Å.", "r²SCAN": 0.26, "HSE06": 0.3, "PBEsol": 0.18}, {"member": "Bi_Si–In_Si(0)", "note": "The In has 3 Si at 2.49 Å and 1 Bi at 2.79 Å.", "r²SCAN": 0.64, "HSE06": 0.64, "PBEsol": 0.58}, {"member": "C_Si–In_Si(-1)", "note": "The In has 1 C at 2.31 Å and 3 Si at 2.56 Å.", "r²SCAN": 0.37, "HSE06": 0.37, "PBEsol": 0.32}, {"member": "Ge_Si–In_Si(-1)", "note": "The In has 3 Si at 2.51 Å and 1 Ge at 2.55 Å.", "r²SCAN": 0.02, "HSE06": 0.02, "PBEsol": 0.02}, {"member": "In_Si–C_i(-1)", "note": "The In has 5 Si at 2.54 to 3.06 Å.", "r²SCAN": 0.46, "HSE06": 0.48, "PBEsol": 0.41}, {"member": "In_Si–Cu_i(0)", "note": "The In has 4 Si at 2.50 to 2.60 Å and 1 Cu at 2.69 Å.", "r²SCAN": 0.5, "HSE06": 0.51, "PBEsol": 0.46}, {"member": "In_Si–F_i(0)", "note": "The In has 1 F at 2.16 Å and 3 Si at 2.48 to 2.50 Å.", "r²SCAN": 0.94, "HSE06": 0.95, "PBEsol": 0.83}, {"member": "In_Si–H_i(0)", "note": "The In has 1 H at 1.88 Å and 3 Si at 2.48 to 2.51 Å.", "r²SCAN": 0.97, "HSE06": 0.99, "PBEsol": 0.87}, {"member": "In_Si–In_Si(0)", "note": "The In has 3 Si at 2.49 to 2.50 Å and 1 In at 3.00 Å. With the hole the far atoms feel only part of the charge that they do of a hole in the perfect crystal (56% in r²SCAN and 69% in HSE06). So some charge may have fallen towards that hole, or another final state may lie close by, and this shift is less sure.", "r²SCAN": 0.97, "HSE06": 1.1}, {"member": "In_Si–Li_i(0)", "note": "The In has 4 Si at 2.46 to 2.57 Å and 1 Li at 2.50 Å.", "r²SCAN": 0.57, "HSE06": 0.59, "PBEsol": 0.53}, {"member": "In_Si–N_Si(0)", "note": "The In has 1 N at 2.51 Å and 3 Si at 2.55 Å.", "r²SCAN": 1.11, "HSE06": 1.13, "PBEsol": 0.98}, {"member": "In_Si–Na_i(0)", "note": "The In has 4 Si at 2.45 to 2.61 Å and 1 Na at 2.59 Å.", "r²SCAN": 0.58, "HSE06": 0.6, "PBEsol": 0.53}, {"member": "In_Si–Ni_i(-1)", "note": "The In has 4 Si at 2.53 Å and 1 Ni at 3.07 Å.", "r²SCAN": 0.07, "HSE06": 0.07, "PBEsol": 0.06}, {"member": "In_Si–Pt_Si(+1)", "note": "The In has 3 Si at 2.54 Å and 1 Pt at 2.62 Å.", "r²SCAN": 1.04, "HSE06": 1.12, "PBEsol": 0.92}, {"member": "In_Si–Pt_Si(-1)", "note": "The In has 3 Si at 2.54 to 2.55 Å and 1 Pt at 2.63 Å.", "r²SCAN": 0.35, "HSE06": 0.38, "PBEsol": 0.29}, {"member": "In_Si–S_Si(+1)", "note": "The In has 3 Si at 2.51 Å and 1 S at 2.73 Å.", "r²SCAN": 1.3, "HSE06": 1.32, "PBEsol": 1.17}, {"member": "In_Si–Sb_Si(0)", "note": "The In has 3 Si at 2.50 Å and 1 Sb at 2.74 Å.", "r²SCAN": 0.59, "HSE06": 0.6, "PBEsol": 0.54}, {"member": "In_Si–Se_Si(+1)", "note": "The In has 3 Si at 2.50 Å and 1 Se at 2.77 Å.", "r²SCAN": 1.24, "HSE06": 1.26, "PBEsol": 1.12}, {"member": "In_Si–Si_i(+1)", "note": "The In has 5 Si at 2.42 to 2.72 Å. With the hole the far atoms feel only part of the charge that they do of a hole in the perfect crystal (68% in PBEsol). So some charge may have fallen towards that hole, or another final state may lie close by, and this shift is less sure.", "r²SCAN": 1.62, "HSE06": 1.68, "PBEsol": 1.48}, {"member": "In_Si–Te_Si(+1)", "note": "The In has 3 Si at 2.49 Å and 1 Te at 2.85 Å.", "r²SCAN": 1.16, "HSE06": 1.18, "PBEsol": 1.06}, {"member": "In_Si–Zn_Si(-1)", "note": "The In has 3 Si at 2.52 Å and 1 Zn at 2.85 Å. With the hole the far atoms feel only part of the charge that they do of a hole in the perfect crystal (70% in r²SCAN and 61% in PBEsol). So some charge may have fallen towards that hole, or another final state may lie close by, and this shift is less sure.", "r²SCAN": 0.7, "HSE06": 0.81, "PBEsol": 0.56}, {"member": "In_Si–v_Si(+1)", "note": "The In has 6 Si at 2.88 Å. With the hole the lowest empty level lies only 0.19 eV in r²SCAN above the highest filled one, at this k-point, and the far atoms feel only part of the charge that they do of a hole in the perfect crystal (58% in r²SCAN and 74% in HSE06). So some charge may have fallen towards that hole, or another final state may lie close by, and this shift is less sure.", "r²SCAN": 1.37, "HSE06": 1.49}], "agreement": {"margin": 0.1, "all methods": {"on_each_member's_sign": {"agree": 21, "disagree": 0, "too_close_to_tell": 2}, "on_each_pair's_order": {"agree": 213, "disagree": 0, "too_close_to_tell": 40}}, "HSE06 against r²SCAN": {"on_each_member's_sign": {"agree": 21, "disagree": 0, "too_close_to_tell": 2}, "on_each_pair's_order": {"agree": 217, "disagree": 0, "too_close_to_tell": 36}, "mean_difference": 0.0335, "mean_absolute_difference_as_percent_of_the_mean_size": 4.4, "mean_absolute_difference_in_changes_between_members_as_percent_of_their_mean_size": 7.9}, "PBEsol against r²SCAN": {"on_each_member's_sign": {"agree": 19, "disagree": 0, "too_close_to_tell": 2}, "on_each_pair's_order": {"agree": 179, "disagree": 0, "too_close_to_tell": 31}, "mean_difference": -0.0781, "mean_absolute_difference_as_percent_of_the_mean_size": 10.8, "mean_absolute_difference_in_changes_between_members_as_percent_of_their_mean_size": 10.1}}}]}